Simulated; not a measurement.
{"formula": "Ba8CaB6N12", "space_group": "Pm-3m", "property": "effective masses", "method": {"name": "r²SCAN without spin–orbit coupling or phonons, as the bare bands' conductivity masses, averaged over each edge's carriers at 300 K", "program": "The DFT code and BoltzTraP2 26.3.1", "known_error": "In our tests against HSE06 with spin–orbit coupling, r²SCAN's mean masses were 8% off for the electrons of 12 semiconductors and 13% off for the holes of nine, which were mostly too light."}, "notes": ["The distance to the next band is the least at one k-point, among the states within 0.1 eV of the edge.", "The calculated cell is nearly 2 copies of a smaller one. That folds the bands, so the next band can be the same one, brought from another wavevector.", "The remaining notes are on the crystal's structure and ground state.", "The gap in r²SCAN is typically 20 to 30% too narrow, by our tests."], "structure": {"cell": {"a": 7.914}, "sites": [["Ba", "8g", 0.2613, 0.2613, 0.2613], ["Ca", "1a", 0, 0, 0], ["B", "3c", 0, 0.5, 0.5], ["B", "3d", 0.5, 0, 0], ["N", "6e", 0.3286, 0, 0], ["N", "6f", 0.1691, 0.5, 0.5]], "relaxed_in": "r²SCAN", "starting_structure": "a guess, made by putting other elements into another crystal's structure, and relaxing or resizing it with learned potentials"}, "values": {"electron_mass_mₑ": 0.58, "electron_density_of_states_mass_mₑ": 0.68, "effective_density_of_conduction_states_at_300_K_per_cm3": 1.4e+19, "distance_to_the_next_conduction_band_eV": 0.0, "hole_mass_mₑ": 1.3, "hole_density_of_states_mass_mₑ": 3.5, "effective_density_of_valence_states_at_300_K_per_cm3": 1.6e+20, "distance_to_the_next_valence_band_eV": 0.0}, "ground_state": {"method": "r²SCAN", "program": "dft", "energy_above_hull_meV_per_atom": 3, "magnetic_order": "none"}, "notes_on_the_results": {"notes": ["Three bands meet at the valence top."]}, "run_times": {"this_property": ["r²SCAN single point with band energies (27 atoms, 3×3×3 k-mesh, bands at 10 k-points): 23 s on 4 vCPUs (AMD EPYC).", "r²SCAN single point with band energies, 5 runs (27 atoms, 3×3×3 k-mesh): from 15 s (bands at 60 k-points) to 41 s (bands at 320 k-points) on 16 vCPUs (AMD EPYC), summing to 2.2 min.", "BoltzTraP2, band interpolation and Boltzmann transport (27 atoms, 12 bands, 273 irreducible k-points): 8 s on 4 vCPUs (AMD EPYC).", "Together these used 37 vCPU-minutes."]}}